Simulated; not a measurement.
{"series": "O replaced by 2 F (2/3 for each (1×1) cell), on bare (-111) faces of the class: oxide", "what_changes": "the material, and with it the slab's cell and thickness", "about": "These values are gathered from the members' own records, and the series may have further members that aren't given here. A pair of members is compared in the methods that have both. The methods disagree on it if two put it in opposite orders, each by more than any stated margin, and it's otherwise too close to tell if one is within that margin. Signs are counted likewise. A percentage is null where the mean size is within the margin. Agreement between methods doesn't show that they're right.", "quantities": [{"quantity": "the mean energy of O(surface) + 2 HF(g) → 2 F(surface) + H₂O(g), in eV", "methods_and_checks": ["r²SCAN+rVV10, on the lowest structures that a search on learned potentials and DFT's relaxations found. A mean or a change counts from the starting surface. RPBE, rev-vdW-DF2 and HSE06 are single points on the r²SCAN+rVV10 structures and lattice, and of those only rev-vdW-DF2 has dispersion. The cell keeps the untreated lattice, so a modified layer can be strained. Energies have no zero-point, thermal or spin–orbit terms, and none is a barrier. These values haven't been checked against measurements."], "members": [{"member": "bare monoclinic HfO₂(-111), at 1.5 per nm²", "note": "The added atoms lie on the surface, and break none of its back bonds.", "r²SCAN+rVV10": -2.63, "RPBE": -1.87, "rev-vdW-DF2": -2.31, "HSE06": -2.27}, {"member": "bare monoclinic ZrO₂(-111), at 1.5 per nm²", "note": "The added atoms lie on the surface, and break none of its back bonds.", "r²SCAN+rVV10": -2.6, "RPBE": -1.82, "rev-vdW-DF2": -2.29, "HSE06": -2.22}], "agreement": {"margin": 0.03, "all methods": {"on_each_member's_sign": {"agree": 2, "disagree": 0}, "on_each_pair's_order": {"agree": 0, "disagree": 0, "too_close_to_tell": 1}}, "RPBE against r²SCAN+rVV10": {"on_each_member's_sign": {"agree": 2, "disagree": 0}, "on_each_pair's_order": {"agree": 0, "disagree": 0, "too_close_to_tell": 1}, "mean_difference": 0.77, "mean_absolute_difference_as_percent_of_the_mean_size": 29.4, "mean_absolute_difference_in_changes_between_members_as_percent_of_their_mean_size": null}, "rev-vdW-DF2 against r²SCAN+rVV10": {"on_each_member's_sign": {"agree": 2, "disagree": 0}, "on_each_pair's_order": {"agree": 0, "disagree": 0, "too_close_to_tell": 1}, "mean_difference": 0.315, "mean_absolute_difference_as_percent_of_the_mean_size": 12.0, "mean_absolute_difference_in_changes_between_members_as_percent_of_their_mean_size": null}, "HSE06 against r²SCAN+rVV10": {"on_each_member's_sign": {"agree": 2, "disagree": 0}, "on_each_pair's_order": {"agree": 0, "disagree": 0, "too_close_to_tell": 1}, "mean_difference": 0.37, "mean_absolute_difference_as_percent_of_the_mean_size": 14.1, "mean_absolute_difference_in_changes_between_members_as_percent_of_their_mean_size": null}}}, {"quantity": "the rise of the vacuum level over the slab's inside, in eV", "methods_and_checks": ["r²SCAN+rVV10, on the lowest structures that a search on learned potentials and DFT's relaxations found. A mean or a change counts from the starting surface. RPBE, rev-vdW-DF2 and HSE06 are single points on the r²SCAN+rVV10 structures and lattice, and of those only rev-vdW-DF2 has dispersion. The cell keeps the untreated lattice, so a modified layer can be strained. Energies have no zero-point, thermal or spin–orbit terms, and none is a barrier. These values haven't been checked against measurements."], "members": [{"member": "bare monoclinic HfO₂(-111), at 1.5 per nm²", "r²SCAN+rVV10": 0.11, "RPBE": 0.12, "rev-vdW-DF2": 0.11, "HSE06": 0.12}, {"member": "bare monoclinic ZrO₂(-111), at 1.5 per nm²", "r²SCAN+rVV10": 0.13, "RPBE": 0.15, "rev-vdW-DF2": 0.14, "HSE06": 0.14}], "agreement": {"margin": 0.03, "all methods": {"on_each_member's_sign": {"agree": 2, "disagree": 0}, "on_each_pair's_order": {"agree": 0, "disagree": 0, "too_close_to_tell": 1}}, "RPBE against r²SCAN+rVV10": {"on_each_member's_sign": {"agree": 2, "disagree": 0}, "on_each_pair's_order": {"agree": 0, "disagree": 0, "too_close_to_tell": 1}, "mean_difference": 0.015, "mean_absolute_difference_as_percent_of_the_mean_size": 12.5, "mean_absolute_difference_in_changes_between_members_as_percent_of_their_mean_size": null}, "rev-vdW-DF2 against r²SCAN+rVV10": {"on_each_member's_sign": {"agree": 2, "disagree": 0}, "on_each_pair's_order": {"agree": 0, "disagree": 0, "too_close_to_tell": 1}, "mean_difference": 0.005, "mean_absolute_difference_as_percent_of_the_mean_size": 4.2, "mean_absolute_difference_in_changes_between_members_as_percent_of_their_mean_size": null}, "HSE06 against r²SCAN+rVV10": {"on_each_member's_sign": {"agree": 2, "disagree": 0}, "on_each_pair's_order": {"agree": 0, "disagree": 0, "too_close_to_tell": 1}, "mean_difference": 0.01, "mean_absolute_difference_as_percent_of_the_mean_size": 8.3, "mean_absolute_difference_in_changes_between_members_as_percent_of_their_mean_size": null}}}]}